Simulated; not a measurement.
{"title": "Diffusion of Be through NiSi₂, as an interstitial", "series": ["Be in silicides, between the sites", "Guests in NiSi₂, between the sites"], "method": "Plane-wave PAW DFT in our DFT code, in a neutral periodic cell of the ideal crystal, of fixed size, at 0 K, with no zero-point energy or spin–orbit coupling. The learned potential PET-MAD-S 1.6 proposed starting structures, and gives none of the values. r²SCAN relaxed them with quicker settings: a 2×2×2 k-mesh, a smearing of 0.2 eV, coarser grids, larger cores for a host's late metals, and plane waves that fade out around 390 eV. r²SCAN's energies are single points at those structures, on a 5×5×5 mesh (interpolated from a coarser one) with that cutoff at 510 eV and a search for lower electronic and magnetic states, and are extrapolated from a smearing of 0.1 eV to none. PBEsol, RPBE and optB86b-vdW gave single points on the coarse mesh, with spin only where r²SCAN has moments and with those structures stretched to each one's own lattice, and take r²SCAN's correction for the mesh.", "search": "The potential found 8 forms and tried 39 paths between them. r²SCAN then made 15 relaxations, screened the saddles that could matter by single points, and made 9 climbing-image elastic bands, from bent starts. No saddle's vibrations were calculated. The search lets the guest push out a host atom that stays near, but adds no other defect to the ideal crystal. This is diffusion through the perfect lattice, while in a real film grain boundaries are often much faster.", "definitions": "The migration barrier is the highest saddle of the lowest path found on which the guest can travel without end, over the defect's lowest form. The highest saddle over the guest's own element is the solution energy plus the barrier. The guest comes from hexagonal close-packed Be. A relaxation volume is by how much the defect would swell a free crystal, and directions are on the conventional cell's three axes.", "known_errors": "Interstitials' barriers in compounds haven't been checked against measurements. In tests, a final mesh 1.6 times as dense moved 9 barriers by 0.01 eV on average (0.4% of their size, and 0.03 eV at most), and 21 vacancies' formation energies by 0.03 eV on average (1.4% of their size, and 0.13 eV at most). Cells of twice the size moved 14 barriers by 0.09 eV on average (3.0% of their size, and 0.39 eV at most), and 12 vacancies' formation energies by 0.07 eV on average (2.3% of their size, and 0.29 eV at most). VASP in our DFT code's place moved 7 barriers by 0.01 eV on average (0.3% of their size, and 0.02 eV at most), and 4 vacancies' formation energies by 0.01 eV on average (0.3% of their size, and 0.02 eV at most). The search can miss a lower path or form. Of 53 routes that a test searched again, twice as hard and with other potentials, 4 ended with a saddle or a resting form over 0.1 eV lower, and 2 with one that much higher, by up to 23% of the barrier. ", "host": {"name": "NiSi₂", "structure": "fluorite", "space_group": "Fm-3m (225)", "r²SCAN lattice constants, Å": [5.386, 5.386, 5.386], "r²SCAN bulk modulus, GPa": 161, "supercell": "192 sites, at least 15.23 Å from their images", "formation energy, eV per atom": {"r²SCAN": -0.35, "PBEsol": -0.45, "RPBE": -0.31, "optB86b-vdW": -0.33}, "r²SCAN mean Bader charges, e": {"Ni": -0.97, "Si": 0.49}, "r²SCAN chemical potentials, in eV from the pure elements'": {"Ni-rich (where Si vacancies cost nothing)": {"Ni": -0.71, "Si": -0.17}, "Si-rich": {"Ni": -1.05, "Si": 0.0}}}, "values": {"migration barrier, eV": {"r²SCAN": 0.8, "PBEsol": 0.84, "RPBE": 0.81, "optB86b-vdW": 0.77}, "solution energy, eV": {"r²SCAN": 2.89, "PBEsol": 2.43, "RPBE": 2.27, "optB86b-vdW": 2.4}, "highest saddle over the guest's own element, eV": {"r²SCAN": 3.68, "PBEsol": 3.27, "RPBE": 3.08, "optB86b-vdW": 3.17}, "directions": "That barrier is for travel in all three dimensions.", "agreement": "r²SCAN, PBEsol, RPBE and optB86b-vdW put the migration barrier from 0.77 to 0.84 eV, a spread of 9% of r²SCAN's value."}, "rates": {"about": "Each is log₁₀ of a rate in s⁻¹, as ν exp(−E/kT) with that functional's energy. ν is 5.2 THz, the frequency in a sine-shaped well of the limiting hop's r²SCAN height, length and mass. That leaves out the entropy and the number of equivalent hops, which can add two or more decades, and an error of 0.1 eV is 0.75 decades at 400 °C.", "one interstitial's passages over the highest saddle": {"100 °C": {"r²SCAN": 2.0, "PBEsol": 1.3, "RPBE": 1.8, "optB86b-vdW": 2.3}, "400 °C": {"r²SCAN": 6.8, "PBEsol": 6.4, "RPBE": 6.6, "optB86b-vdW": 6.9}, "800 °C": {"r²SCAN": 9.0, "PBEsol": 8.8, "RPBE": 8.9, "optB86b-vdW": 9.1}}}, "the lowest form, in r²SCAN": {"form": "The guest lies off the sites, 1.79 Å from the nearest.", "guest's nearest atoms' distances, Å": {"Si": [2.11, 2.32, 2.32, 2.32, 2.57, 2.58, 2.58], "Ni": [2.35, 2.35, 2.35]}, "guest's Bader charge, e": 1.59, "guest's Bader volume, Å³": 2.1, "guest's moment, μB": 0.0, "relaxation volume, Å³": 10.1, "atoms around the guest (x y z from it, Å)": "Si 1.22 -1.21 1.22; Si 1.06 -1.06 -1.77; Si -1.77 -1.06 1.06; Si 1.06 1.77 1.06; Ni -0.29 -2.31 -0.29; Ni 2.31 0.30 -0.29; Ni -0.29 0.30 2.31; Si -1.68 -1.00 -1.68; Si 1.01 1.69 -1.68; Si -1.68 1.69 1.01; Si -1.67 1.68 -1.67; Ni -0.32 0.33 -3.05; Ni -3.05 0.33 -0.32; Ni -0.32 3.07 -0.32"}, "the highest saddle, in r²SCAN": {"on a hop in which": "the guest moves 2.49 Å and an atom of Si moves 1.76 Å", "guest's nearest atoms' distances, Å": {"Si": [2.02, 2.21, 2.21, 2.55], "Ni": [2.13, 2.33, 2.34]}, "guest's Bader charge, e": 1.56, "guest's Bader volume, Å³": 2.2, "guest's moment, μB": 0.0, "relaxation volume, Å³": 12.6, "atoms around the guest (x y z from it, Å)": "Si 0.00 -1.43 -1.43; Ni -1.89 0.70 0.70; Si -0.52 2.02 -0.74; Si -0.52 -0.74 2.02; Ni 0.89 0.64 -2.06; Ni 0.89 -2.06 0.64; Si 2.31 -0.76 -0.76; Si -0.48 2.00 2.00; Si 2.22 1.97 -0.72; Si 2.22 -0.72 1.97; Si -3.06 -0.75 -0.75"}, "path": {"about": "Energies here are r²SCAN's with the quicker settings, over form A, which is the lowest with the final ones. These hops can be repeated without end, and each round advances the guest by 3.3 Å along [1 2 1] on average.", "forms": {"A": {"energy, eV": 0.0, "form": "The guest lies off the sites, 1.79 Å from the nearest."}, "B": {"energy, eV": 0.29, "form": "The guest is on a site of Si, 0.41 Å from its centre. An atom of Si lies off the sites, 2.15 Å from the guest."}}, "hops": [{"from": "A", "to": "B", "in which": "the guest moves 2.49 Å and an atom of Si moves 1.76 Å", "top, eV": 0.79}, {"from": "B", "to": "A", "in which": "the guest moves 2.49 Å and an atom of Si moves 1.76 Å", "top, eV": 0.79}]}, "run_times": ["r²SCAN relaxation of the perfect supercell, in our DFT code (192 atoms): 103 s on 16 vCPUs (AMD EPYC).", "r²SCAN single points at the full cutoff, on the fine mesh with a search for lower electronic states, and on the coarse mesh, in our DFT code, 3 runs (192 to 193 atoms): 70 to 95 s each on one H100.", "single points in PBEsol, RPBE, optB86b-vdW, in our DFT code, 2 runs (192 to 193 atoms): 13 to 20 s each on one H100.", "relaxations of a reference crystal or molecule in each functional, in our DFT code, 8 runs (1 to 8 atoms): 6 to 19 s each on 8 vCPUs (AMD EPYC).", "a search for forms and paths with the learned potential PET-MAD-S 1.6, which only proposes structures (193 atoms): 2,006 s on 16 vCPUs (AMD EPYC).", "a stretch of the search for the lowest path, which is many r²SCAN relaxations and elastic bands, in our DFT code (193 atoms): 270 s on one H100."]}